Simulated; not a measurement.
{"material": "P-42₁m BaTe₃(101) on Fm-3m K₂Se(111)", "family": "junctions of semiconductors and insulators", "design": {"substrate": "K2Se", "film": "BaTe3", "fit": 1}, "method": "One abrupt interface between two stoichiometric slabs in vacuum, at 0 K, with the film strained to the substrate. Indices are on the axes of each space group's standard setting. Each crystal was relaxed beforehand in r²SCAN+rVV10 in VASP. The learned potential PET-MAD ranked its faces and endings, and with D3 chose the arrangement, and but for magnetic metals and some other magnets set the film's thinning and inner displacements and each slab's far face, which DFT holds as they are. r²SCAN+rVV10 in our DFT code (PAW, 480 eV, dipole correction) relaxed up to 6 Å on each side of the interface, and the same atoms of each slab alone, for up to three pairs of endings. The values are those of the pair with the highest work of separation less the cost of its two cuts, which is the potential's less what the bare slabs gain in DFT. Band edges are those of the unstrained bulk crystals in HSE06, plus any spin–orbit shift from r²SCAN in VASP, lined up by the atoms' potentials in each slab's middle, and followed to the interface along any field there.", "check_against_measurements": {"summary": "The valence offsets were compared with published measurements on 103 pairs, whatever face was measured, and the conduction offsets on 40, many of them derived from measured gaps. They were 0.91 and 0.93 eV off (root mean square). Half of the valence offsets were within 0.38 eV, but 19 missed by over 1 eV, and the worst by 3.9 eV. Sorted afterwards, those with a face that is said to be made neutral by a partly filled plane, or with a warning of a field, did no better than predicting no change, and those with a gap of over 6 eV were about 1.2 eV off. The work and the dipole are unchecked. About a fifth of the library was added after this comparison: most of its magnets, ordered alloys and semimetals, every crystal of over 24 atoms, and those with Pr, Nd or a noble gas.", "properties": {"valence offset": {"bar": "missed, with a mean error in a change of 0.92 eV, against a bar of 0.35 and 1.76 for predicting no change", "least_change_taken_as_resolved": "0.95 eV"}, "conduction offset": {"bar": "missed, with a mean error in a change of 0.70 eV, against a bar of 0.35 and 1.42 for predicting no change", "least_change_taken_as_resolved": "0.95 eV"}}}, "known_limit": "Our DFT code often warns that a k-mesh, which is shifted off Γ, lacks the crystal's symmetry. For 107 bulk crystals with that warning, the HSE06 gaps were within 0.1 eV of VASP's. Its effect on the slabs is untested.", "warnings": ["Nothing tests how far the two crystals would react in time, or whether this interface could be grown. Other faces, endings or oxygen contents can give very different values."], "substrate": {"formula": "K2Se", "space_group": "Fm-3m", "lattice_lengths_A": [7.636, 7.636, 7.636], "face": "(111)", "cells_in_the_ending": 1, "outer_planes_before_relaxing": "K, Se at 1.1 Å, K at 2.2 Å", "on_the_relaxed_bare_face": "each element's outermost atom lies at a depth of 0.0 Å for K and 1.1 Å for Se", "hse06_gap_eV": 2.96, "r2scan_rvv10_gap_without_spin_orbit_coupling_eV": 2.48, "spin_orbit_coupling_included": true, "bare_ionisation_energy_eV": 3.83, "bare_electron_affinity_eV": 0.87}, "film": {"formula": "BaTe3", "space_group": "P-42_1m", "lattice_lengths_A": [7.971, 7.971, 4.426], "face": "(101)", "cells_in_the_ending": 1, "outer_planes_before_relaxing": "Te, Ba at 0.8 Å, Te at 1.2 Å, Te at 1.6 Å", "on_the_relaxed_bare_face": "each element's outermost atom lies at a depth of 0.0 Å for Te and 1.1 Å for Ba", "note": "The lattice lengths are the unstrained crystal's, and the bare levels the strained film's.", "hse06_gap_eV": 1.38, "r2scan_rvv10_gap_without_spin_orbit_coupling_eV": 1.07, "spin_orbit_coupling_included": true, "bare_ionisation_energy_eV": 5.11, "bare_electron_affinity_eV": 3.73}, "fit": "2 cells of BaTe₃(101) on 6 of K₂Se(111), with [10-1] along [1-21], in 151.5 Å² and 186 atoms; the film is strained by +2.6% and +1.6% in the plane and −0.9% along its normal", "values": {"valence_offset_eV": -0.03, "conduction_offset_eV": -1.61, "work_of_separation_J_per_m2": 0.32, "shortest_distance_across_A": 3.24, "interface_dipole_eV": 1.26, "alignment": "between types I and II, as the two valence edges are nearly level"}, "standard_errors": {}, "definitions": {"valence_offset_eV": "The film's valence edge less the substrate's.", "conduction_offset_eV": "The film's conduction edge less the substrate's.", "work_of_separation_J_per_m2": "The energy to part the interface into two relaxed slabs, with the film still strained.", "shortest_distance_across_A": "The shortest distance between an atom of the substrate and one of the film.", "interface_dipole_eV": "How far joining raises the film's levels against the substrate's, from where a common vacuum level puts them."}, "search": ["the learned potential PET-MAD, with D3's dispersion, relaxed 32 placings, and has a work of separation of 0.40 J/m² for this one", "K₂Se ends, before relaxing and in one cell of its face, in K, Se at 1.1 Å, K at 2.2 Å", "BaTe₃ ends, before relaxing and in one cell of its face, in Te, Ba at 0.8 Å, Te at 1.2 Å, Te at 1.6 Å"], "other_endings": [], "bonding": "shortest distance across 3.24 Å (Ba–Se, the film's atom first); contacts within 1.17 times their covalent radii and 0.7 Å of both atoms' shortest: Ba–Se 1.3 per nm² at 3.24–3.38 Å, Te–K 8.6 per nm² at 3.32–3.98 Å, Ba–K 0.7 per nm² at 4.01 Å", "structure": {"cell_A": [[0.0, 9.352, 0.0], [-16.199, 0.0, 0.0], [0.0, 0.0, 57.6]], "symbols": "K Se K K Se K K Se K K Se K K Se K K Se K K Se K K Se K K Se K K Se K K Se K K Se K K Se K K Se K K Se K K Se K K Se K K Se K K Se K K Se K K Se K K Se K K Se K K Se K K Se K K Se K K Se K K Se K K Se K K Se K Te Ba Te Te Te Te Ba Te Te Ba Te Te Te Te Ba Te Te Ba Te Te Te Te Ba Te Te Ba Te Te Te Te Ba Te Te Ba Te Te Te Te Ba Te Te Ba Te Te Te Te Ba Te Te Ba Te Te Te Te Ba Te Te Ba Te Te Te Te Ba Te Te Ba Te Te Te Te Ba Te Te Ba Te Te Te Te Ba Te Te Ba Te Te Te Te Ba Te Te Ba Te Te Te Te Ba Te", "substrate_atoms": 90, "positions_from_the_learned_potential_A": [[-8.1, 1.56, 6.64], [-10.8, 3.12, 7.72], [-10.79, 0.01, 8.85], [-10.8, 3.12, 11.04], [-10.8, 0.0, 12.14], [-8.1, 1.56, 13.24], [-10.8, 0.0, 15.45], [-8.1, 1.56, 16.55], [-10.8, 3.12, 17.65], [-8.1, 1.56, 19.86], [-10.8, 3.12, 20.96], [-10.75, 0.01, 22.01], [-10.78, 3.08, 24.5], [-10.79, 9.32, 25.17], [-8.04, 1.15, 26.71], [-10.8, 6.24, 6.64], [-13.5, 7.8, 7.72], [-13.49, 4.68, 8.85], [-13.5, 7.79, 11.04], [-13.5, 4.68, 12.14], [-10.8, 6.23, 13.24], [-13.5, 4.68, 15.45], [-10.8, 6.23, 16.55], [-13.5, 7.79, 17.65], [-10.8, 6.23, 19.86], [-13.5, 7.79, 20.96], [-13.5, 4.63, 22.16], [-13.42, 7.86, 24.18], [-13.66, 4.65, 25.68], [-10.99, 6.36, 26.59], [-2.7, 1.56, 6.64], [-5.4, 3.12, 7.72], [-5.39, 0.01, 8.85], [-5.4, 3.12, 11.04], [-5.4, 0.0, 12.14], [-2.7, 1.56, 13.24], [-5.4, 0.0, 15.45], [-2.7, 1.56, 16.55], [-5.4, 3.12, 17.65], [-2.7, 1.56, 19.86], [-5.4, 3.12, 20.96], [-5.42, 0.03, 22.05], [-5.38, 3.14, 24.49], [-5.29, 0.03, 25.23], [-2.57, 1.36, 26.66], [-5.4, 6.24, 6.64], [-8.1, 7.8, 7.72], [-8.09, 4.68, 8.85], [-8.1, 7.79, 11.04], [-8.1, 4.68, 12.14], [-5.4, 6.23, 13.24], [-8.1, 4.68, 15.45], [-5.4, 6.23, 16.55], [-8.1, 7.79, 17.65], [-5.4, 6.23, 19.86], [-8.1, 7.79, 20.96], [-8.08, 4.66, 22.18], [-7.99, 7.73, 24.42], [-8.11, 4.58, 25.87], [-4.78, 6.6, 26.92], [-13.5, 1.56, 6.64], [-16.2, 3.12, 7.72], [-16.19, 0.01, 8.85], [-0.0, 3.12, 11.04], [-0.0, 0.0, 12.14], [-13.5, 1.56, 13.24], [-0.0, 0.0, 15.45], [-13.5, 1.56, 16.55], [-0.0, 3.12, 17.65], [-13.5, 1.56, 19.86], [0.0, 3.12, 20.96], [-16.19, 0.02, 21.9], [-0.07, 3.08, 24.25], [-16.1, 0.11, 25.02], [-13.45, 1.36, 26.49], [-0.0, 6.24, 6.64], [-2.7, 7.8, 7.72], [-2.69, 4.68, 8.85], [-2.7, 7.79, 11.04], [-2.7, 4.68, 12.14], [-0.0, 6.23, 13.24], [-2.7, 4.68, 15.45], [0.0, 6.23, 16.55], [-2.7, 7.79, 17.65], [0.0, 6.23, 19.86], [-2.7, 7.79, 20.96], [-2.74, 4.66, 22.05], [-2.74, 7.92, 24.16], [-2.7, 4.7, 25.27], [-0.08, 6.41, 25.48], [-4.89, 3.53, 50.96], [-3.39, 6.46, 49.8], [-15.51, 6.89, 49.5], [-1.76, 0.45, 49.41], [-5.68, 9.04, 49.04], [-3.42, 2.63, 48.77], [-15.36, 2.74, 48.27], [-0.92, 6.12, 47.33], [-5.02, 5.47, 46.98], [-3.29, 8.77, 46.27], [-15.42, 9.0, 45.76], [-1.63, 2.61, 45.48], [-5.67, 1.84, 45.17], [-3.26, 4.82, 44.88], [-15.43, 5.13, 44.37], [-0.9, 8.37, 43.6], [-4.95, 7.65, 43.22], [-3.29, 1.53, 42.45], [-15.42, 1.85, 41.93], [-1.63, 4.82, 41.65], [-5.67, 4.05, 41.33], [-3.26, 7.02, 41.05], [-15.43, 7.33, 40.53], [-0.9, 1.23, 39.76], [-4.95, 0.5, 39.38], [-3.29, 3.74, 38.61], [-15.42, 4.05, 38.1], [-1.63, 7.02, 37.81], [-5.67, 6.25, 37.5], [-3.26, 9.22, 37.21], [-15.43, 0.19, 36.7], [-0.9, 3.43, 35.93], [-4.95, 2.71, 35.55], [-3.29, 5.94, 34.78], [-15.42, 6.26, 34.26], [-1.63, 9.22, 33.98], [-5.7, 8.48, 33.67], [-3.23, 2.11, 33.4], [-15.49, 2.45, 32.88], [-0.92, 5.59, 32.12], [-4.97, 5.13, 31.54], [-3.19, 8.51, 31.05], [-15.78, 8.02, 30.46], [-1.24, 2.31, 29.83], [-5.64, 1.48, 29.74], [-3.71, 3.8, 29.43], [-15.0, 4.7, 28.89], [-1.37, 7.14, 28.46], [-12.99, 3.53, 50.96], [-11.49, 6.46, 49.8], [-7.41, 6.89, 49.5], [-9.86, 0.45, 49.41], [-13.78, 9.04, 49.04], [-11.52, 2.63, 48.77], [-7.26, 2.74, 48.27], [-9.02, 6.12, 47.33], [-13.12, 5.47, 46.98], [-11.39, 8.77, 46.27], [-7.32, 9.0, 45.76], [-9.72, 2.61, 45.48], [-13.77, 1.84, 45.17], [-11.36, 4.82, 44.88], [-7.33, 5.13, 44.37], [-9.0, 8.37, 43.6], [-13.05, 7.65, 43.22], [-11.39, 1.53, 42.45], [-7.32, 1.85, 41.93], [-9.72, 4.82, 41.65], [-13.77, 4.05, 41.33], [-11.36, 7.02, 41.05], [-7.33, 7.33, 40.53], [-9.0, 1.23, 39.76], [-13.05, 0.5, 39.38], [-11.39, 3.74, 38.61], [-7.32, 4.05, 38.1], [-9.72, 7.02, 37.81], [-13.77, 6.25, 37.5], [-11.36, 9.22, 37.21], [-7.33, 0.19, 36.7], [-9.0, 3.43, 35.93], [-13.05, 2.71, 35.55], [-11.39, 5.94, 34.78], [-7.32, 6.26, 34.26], [-9.72, 9.22, 33.98], [-13.86, 8.51, 33.59], [-11.43, 2.04, 33.34], [-7.34, 2.46, 32.91], [-9.07, 5.54, 32.14], [-13.08, 4.94, 31.83], [-11.44, 8.11, 31.05], [-7.89, 8.88, 30.32], [-9.76, 1.66, 30.0], [-14.35, 1.11, 29.79], [-11.49, 4.55, 29.59], [-7.7, 4.28, 29.13], [-8.07, 7.33, 28.03]], "relaxed_positions_A": [[-8.1, 1.56, 6.64], [-10.8, 3.12, 7.72], [-10.79, 0.01, 8.85], [-10.8, 3.12, 11.04], [-10.8, 0.0, 12.14], [-8.1, 1.56, 13.24], [-10.8, 0.0, 15.45], [-8.1, 1.56, 16.55], [-10.8, 3.12, 17.65], [-8.1, 1.56, 19.86], [-10.8, 3.12, 20.96], [-10.76, 0.01, 22.0], [-10.79, 3.11, 24.47], [-10.78, 9.34, 25.2], [-8.05, 1.14, 26.71], [-10.8, 6.24, 6.64], [-13.5, 7.8, 7.72], [-13.49, 4.68, 8.85], [-13.5, 7.79, 11.04], [-13.5, 4.68, 12.14], [-10.8, 6.23, 13.24], [-13.5, 4.68, 15.45], [-10.8, 6.23, 16.55], [-13.5, 7.79, 17.65], [-10.8, 6.23, 19.86], [-13.5, 7.79, 20.96], [-13.5, 4.64, 22.13], [-13.43, 7.88, 24.16], [-13.67, 4.64, 25.71], [-11.02, 6.4, 26.57], [-2.7, 1.56, 6.64], [-5.4, 3.12, 7.72], [-5.39, 0.01, 8.85], [-5.4, 3.12, 11.04], [-5.4, 0.0, 12.14], [-2.7, 1.56, 13.24], [-5.4, 0.0, 15.45], [-2.7, 1.56, 16.55], [-5.4, 3.12, 17.65], [-2.7, 1.56, 19.86], [-5.4, 3.12, 20.96], [-5.41, 0.03, 22.02], [-5.4, 3.16, 24.45], [-5.31, 0.06, 25.22], [-2.57, 1.37, 26.61], [-5.4, 6.24, 6.64], [-8.1, 7.8, 7.72], [-8.09, 4.68, 8.85], [-8.1, 7.79, 11.04], [-8.1, 4.68, 12.14], [-5.4, 6.23, 13.24], [-8.1, 4.68, 15.45], [-5.4, 6.23, 16.55], [-8.1, 7.79, 17.65], [-5.4, 6.23, 19.86], [-8.1, 7.79, 20.96], [-8.09, 4.67, 22.11], [-8.0, 7.76, 24.37], [-8.11, 4.67, 25.93], [-4.9, 6.62, 26.84], [-13.5, 1.56, 6.64], [-16.2, 3.12, 7.72], [-16.19, 0.01, 8.85], [0.0, 3.12, 11.04], [0.0, 0.0, 12.14], [-13.5, 1.56, 13.24], [0.0, 0.0, 15.45], [-13.5, 1.56, 16.55], [0.0, 3.12, 17.65], [-13.5, 1.56, 19.86], [0.0, 3.12, 20.96], [-16.2, 0.03, 21.89], [-0.08, 3.09, 24.24], [-16.12, 0.11, 25.04], [-13.46, 1.35, 26.46], [-0.0, 6.24, 6.64], [-2.7, 7.8, 7.72], [-2.69, 4.68, 8.85], [-2.7, 7.79, 11.04], [-2.7, 4.68, 12.14], [0.0, 6.23, 13.24], [-2.7, 4.68, 15.45], [0.0, 6.23, 16.55], [-2.7, 7.79, 17.65], [0.0, 6.23, 19.86], [-2.7, 7.79, 20.96], [-2.74, 4.67, 22.06], [-2.74, 7.92, 24.15], [-2.72, 4.7, 25.37], [-0.07, 6.41, 25.48], [-4.9, 3.49, 50.99], [-3.39, 6.42, 49.83], [-15.52, 6.85, 49.53], [-1.76, 0.41, 49.44], [-5.69, 9.0, 49.07], [-3.43, 2.59, 48.8], [-15.37, 2.7, 48.31], [-0.93, 6.08, 47.37], [-5.02, 5.43, 47.01], [-3.29, 8.73, 46.3], [-15.43, 8.96, 45.79], [-1.63, 2.57, 45.51], [-5.68, 1.8, 45.2], [-3.27, 4.78, 44.91], [-15.44, 5.09, 44.4], [-0.91, 8.33, 43.63], [-4.95, 7.61, 43.25], [-3.3, 1.49, 42.48], [-15.43, 1.81, 41.96], [-1.63, 4.77, 41.68], [-5.68, 4.01, 41.36], [-3.27, 6.98, 41.08], [-15.44, 7.29, 40.57], [-0.91, 1.18, 39.79], [-4.95, 0.46, 39.41], [-3.3, 3.7, 38.64], [-15.43, 4.01, 38.13], [-1.63, 6.98, 37.84], [-5.68, 6.21, 37.53], [-3.27, 9.18, 37.24], [-15.44, 0.15, 36.73], [-0.91, 3.39, 35.96], [-4.95, 2.67, 35.58], [-3.3, 5.9, 34.81], [-15.43, 6.22, 34.29], [-1.63, 9.18, 34.01], [-5.7, 8.42, 33.68], [-3.24, 2.05, 33.45], [-15.46, 2.39, 32.86], [-0.9, 5.58, 32.15], [-4.93, 5.14, 31.47], [-3.2, 8.5, 31.02], [-15.76, 8.03, 30.44], [-1.33, 2.29, 29.86], [-5.64, 1.47, 29.72], [-3.67, 3.81, 29.38], [-14.98, 4.62, 28.82], [-1.34, 7.09, 28.47], [-13.0, 3.49, 50.99], [-11.49, 6.42, 49.83], [-7.42, 6.85, 49.53], [-9.86, 0.41, 49.44], [-13.79, 9.0, 49.07], [-11.53, 2.59, 48.8], [-7.27, 2.7, 48.31], [-9.03, 6.08, 47.37], [-13.12, 5.43, 47.01], [-11.39, 8.73, 46.3], [-7.33, 8.96, 45.79], [-9.73, 2.57, 45.51], [-13.78, 1.8, 45.2], [-11.37, 4.78, 44.91], [-7.34, 5.09, 44.4], [-9.01, 8.33, 43.63], [-13.05, 7.61, 43.25], [-11.39, 1.49, 42.48], [-7.33, 1.81, 41.96], [-9.73, 4.77, 41.68], [-13.78, 4.01, 41.36], [-11.37, 6.98, 41.08], [-7.34, 7.29, 40.57], [-9.01, 1.18, 39.79], [-13.05, 0.46, 39.41], [-11.39, 3.7, 38.64], [-7.33, 4.01, 38.13], [-9.73, 6.98, 37.84], [-13.78, 6.21, 37.53], [-11.37, 9.18, 37.24], [-7.34, 0.15, 36.73], [-9.01, 3.39, 35.96], [-13.05, 2.67, 35.58], [-11.39, 5.9, 34.81], [-7.33, 6.22, 34.29], [-9.73, 9.18, 34.01], [-13.87, 8.45, 33.65], [-11.41, 2.0, 33.38], [-7.34, 2.42, 32.9], [-9.04, 5.53, 32.17], [-13.06, 4.9, 31.82], [-11.49, 8.08, 31.01], [-7.87, 8.88, 30.36], [-9.77, 1.66, 30.06], [-14.22, 1.02, 29.8], [-11.5, 4.52, 29.56], [-7.73, 4.27, 29.12], [-8.1, 7.33, 28.06]], "largest_force_eV_per_A": 0.034}, "run_times": ["structure search with the learned potential PET-MAD and D3 (186 atoms): 249 s on 16 vCPUs (AMD EPYC).", "r²SCAN+rVV10 potentials and edges of a bulk crystal in our DFT code, 2 runs (3 to 8 atoms): 5 to 6 s each on 16 vCPUs (AMD EPYC).", "HSE06 band edges of a bulk crystal in our DFT code, 2 runs (3 to 8 atoms): 11 to 32 s each on 16 vCPUs (AMD EPYC, Intel Xeon).", "r²SCAN+rVV10 relaxation of a slab in our DFT code, 3 runs (90 to 186 atoms): 103 to 870 s each on 16 vCPUs (AMD EPYC, Intel Xeon).", "r²SCAN+rVV10 single point of a slab in our DFT code, 3 runs (90 to 186 atoms): 105 to 574 s each on 16 vCPUs (Intel Xeon)."]}